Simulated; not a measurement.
{"material": "I-43d Cu₁₅Si₄(100) on P6₃/mmc LiO(10-12)", "family": "metals on semiconductors and insulators", "design": {"substrate": "LiO", "film": "Cu15Si4", "fit": 1}, "method": "One abrupt interface between two stoichiometric slabs in vacuum, at 0 K, with the film strained to the substrate. Indices are on the axes of each space group's standard setting. Each crystal was relaxed beforehand in r²SCAN+rVV10 in VASP. The learned potential PET-MAD ranked its faces and endings, and with D3 chose the arrangement, and but for magnetic metals and some other magnets set the film's thinning and inner displacements and each slab's far face, which DFT holds as they are. r²SCAN+rVV10 in our DFT code (PAW, 480 eV, dipole correction) relaxed up to 6 Å on each side of the interface, and the same atoms of each slab alone, for up to three pairs of endings. The values are those of the pair with the highest work of separation less the cost of its two cuts, which is the potential's less what the bare slabs gain in DFT. Band edges are those of the unstrained bulk crystals in HSE06, plus any spin–orbit shift from r²SCAN in VASP, lined up by the atoms' potentials in each slab's middle, and followed to the interface along any field there.", "check_against_measurements": {"summary": "The barriers were compared with published measurements on 249 pairs, whatever face was measured and with a pair's two barriers related by its measured gap, and were 0.45 eV off for electrons and 0.53 for holes (root mean square), with the largest misses on wide gaps. Their differences between two substrates under one metal beat predicting none, though for electrons only narrowly without the gaps of over 5 eV, but those between two metals on one substrate didn't: they were 0.44 eV off against 0.38, though 70% of those measured at 0.2 eV or more had the right sign. The works were compared with those of 62 pairs, mostly from liquid drops on ceramics or glass and then raised by 28% (the median by which the solid metals' calculated surface energies exceed their liquids' measured surface tensions), and were 0.76 J/m² too high on average, most of all on nitrides, SiC and diamond, and their differences were worse than predicting none (1.04 against 0.54 J/m²). The dipole is unchecked. Where two metals' barriers were calculated to differ by 0.65 eV or more, the measured difference was typically a third of that, so a ranking of metals is the calculation's, and may not hold in real contacts. The 25 electron barriers that were calculated at 0.6 eV or less, with 1.5 eV or more for holes, were 0.5 eV too low on average. About a fifth of the library was added after this comparison: most of its magnets, ordered alloys and semimetals, every crystal of over 24 atoms, and those with Pr, Nd or a noble gas. Eleven electron barriers with those metals, seven of them Cr's, were then 0.77 eV off, or 0.43 without Cr on BN, which was 2.2 eV too low. Three more were stopped unfinished.", "properties": {"electron barrier": {"bar": "missed, with an error in a change of substrate of 0.63 eV, against a bar of 0.40 and 1.31 for predicting no change", "least_change_taken_as_resolved": "0.65 eV"}, "hole barrier": {"bar": "missed, with an error in a change of substrate of 0.80 eV, against a bar of 0.40 and 1.71 for predicting no change", "least_change_taken_as_resolved": "0.8 eV"}}, "failed": {"a barrier's change between two metals on one substrate": "an error of 0.44 eV, against a bar of 0.40 and 0.38 for predicting no change", "work of separation": "an error in a change of 1.04 J/m², against a bar of 0.45 and 0.54 for predicting no change"}}, "known_limit": "Against measurements of liquid metals on crystals with a gap, this method's works of separation did worse than predicting no change. They are those of ideal, clean faces, and can be many times the measured ones, above all on diamond, SiC and nitrides.", "warnings": ["Only those faces of Cu₁₅Si₄ that have small cells were tried, so it may have one of lower energy.", "Nothing tests how far the two crystals would react in time, or whether this interface could be grown. Other faces, endings or oxygen contents can give very different values."], "caution": "Some of these results are doubtful; see the notes after them.", "substrate": {"formula": "LiO", "space_group": "P6_3/mmc", "lattice_lengths_A": [3.1, 3.1, 7.562], "face": "(10-12)", "cells_in_the_ending": 1, "outer_planes_before_relaxing": "O, LiO at 0.6 Å, Li₂O at 0.8 Å, Li at 1.2 Å", "on_the_relaxed_bare_face": "each element's outermost atom lies at a depth of 0.0 Å for O and 0.2 Å for Li", "hse06_gap_eV": 4.36, "r2scan_rvv10_gap_without_spin_orbit_coupling_eV": 2.72, "spin_orbit_coupling_included": false, "bare_ionisation_energy_eV": 6.34, "bare_electron_affinity_eV": 1.98}, "film": {"formula": "Cu15Si4", "space_group": "I-43d", "lattice_lengths_A": [9.591, 9.591, 9.591], "face": "(100)", "cells_in_the_ending": 1, "outer_planes_before_relaxing": "Cu₂, Cu₂Si₂ at 0.4 Å, Cu₄ at 1.0 Å, Cu₃ at 1.3 Å", "on_the_relaxed_bare_face": "each element's outermost atom lies at a depth of 0.0 Å for Cu and 0.2 Å for Si", "note": "The lattice lengths are the unstrained crystal's, and the bare levels the strained film's.", "bare_work_function_eV": 4.74}, "fit": "1 cell of Cu₁₅Si₄(100) on 3 of LiO(10-12), with [001] along [10-1-1], in 86.3 Å² and 287 atoms; the film is strained by −3.0% and −3.3% in the plane and +3.7% along its normal", "values": {"electron_barrier_eV": 1.85, "hole_barrier_eV": 2.51, "work_of_separation_J_per_m2": 3.03, "shortest_distance_across_A": 1.63, "interface_dipole_eV": 0.92}, "standard_errors": {"work_of_separation_J_per_m2": 0.05, "electron_barrier_eV": 0.04, "hole_barrier_eV": 0.04, "interface_dipole_eV": 0.07}, "definitions": {"electron_barrier_eV": "The substrate's conduction edge less the Fermi level.", "hole_barrier_eV": "The Fermi level less the substrate's valence edge.", "work_of_separation_J_per_m2": "The energy to part the interface into two relaxed slabs, with the film still strained.", "shortest_distance_across_A": "The shortest distance between an atom of the substrate and one of the film.", "interface_dipole_eV": "How far joining raises the film's levels against the substrate's, from where a common vacuum level puts them.", "standard_errors": "Rough allowances for tied endings, a field in a slab, charge in r²SCAN's bands or a semimetal's gap on the k-mesh. They aren't statistical, and leave out the method's own error."}, "search": ["the learned potential PET-MAD, with D3's dispersion, relaxed 64 placings of 6 pairs of endings, and has a work of separation of 3.40 J/m² for this one", "LiO ends, before relaxing and in one cell of its face, in O, LiO at 0.6 Å, Li₂O at 0.8 Å, Li at 1.2 Å", "Cu₁₅Si₄ ends, before relaxing and in one cell of its face, in Cu₂, Cu₂Si₂ at 0.4 Å, Cu₄ at 1.0 Å, Cu₃ at 1.3 Å"], "other_endings": ["in the same DFT with Cu₁₅Si₄ ending in Cu, Cu₂Si₂ at 0.4 Å, Cu₄ at 1.0 Å, Cu₃ at 1.3 Å (the cut goes through a plane of Cu₂, and leaves it partly filled, with Cu), which ranks 0.07 J/m² behind: electron barrier 1.77 eV, hole barrier 2.60 eV, dipole +1.06 eV and work of separation 2.94 J/m², with a bare work function of 4.80 eV for Cu₁₅Si₄ and Si–O nearest across (its joined cell's furthest atom, of O, moved 1.82 Å; less sure, for a rearranged joined cell and the start of a reaction or of mixing)", "in the same DFT with Cu₁₅Si₄ ending in Cu₂Si₂, Cu₄ at 0.6 Å, Cu₃ at 0.9 Å, Cu₂ at 1.2 Å, which ranks 0.42 J/m² behind: electron barrier 1.21 eV, hole barrier 3.15 eV, dipole +1.63 eV and work of separation 2.60 J/m², with a bare work function of 4.82 eV for Cu₁₅Si₄ and Si–O nearest across (its joined cell's furthest atom, of Cu, moved 1.05 Å; less sure, for the start of a reaction or of mixing)", "another pair of endings ties with the first, in this ranking or in the potential's alone, so its values could have come first"], "bonding": "shortest distance across 1.63 Å (Si–O, the film's atom first); contacts within 1.17 times their covalent radii and 0.7 Å of both atoms' shortest: Si–O 4.6 per nm² at 1.63–1.66 Å, Cu–O 7.0 per nm² at 1.90–2.06 Å, Cu–Li 5.8 per nm² at 2.51–3.02 Å", "structure": {"cell_A": [[0.0, 9.275, 0.0], [-9.301, 0.0, 0.0], [0.0, 0.0, 43.2]], "symbols": "O Li O Li Li O Li O O Li O Li Li O Li O O Li O Li Li O Li O O Li O Li Li O Li O O Li O Li Li O Li O O Li O Li Li O Li O O Li O Li Li O Li O O Li O Li Li O Li O O Li O Li Li O Li O O Li O Li Li O Li O O Li O Li Li O Li O O Li O Li Li O Li O O Li O Li Li O Li O O Li O Li Li O Li O O Li O Li Li O Li O O Li O Li Li O Li O O Li O Li Li O Li O O Li O Li Li O Li O O Li O Li Li O Li O O Li O Li Li O Li O O Li O Li Li O Li O O Li O Li Li O Li O O Li O Li Li O Li O O Li O Li Li O Li O Cu Cu Si Si Cu Cu Cu Cu Cu Cu Cu Cu Cu Si Si Cu Cu Cu Cu Cu Cu Si Si Cu Cu Cu Cu Cu Cu Cu Cu Cu Si Si Cu Cu Cu Cu Cu Cu Si Si Cu Cu Cu Cu Cu Cu Cu Cu Cu Si Si Cu Cu Cu Cu Cu Cu Si Si Cu Cu Cu Cu Cu Cu Cu Cu Cu Si Si Cu Cu Cu Cu Cu Cu Si Si Cu Cu Cu Cu Cu Cu Cu Cu Cu Si Si Cu Cu Cu Cu", "substrate_atoms": 192, "positions_from_the_learned_potential_A": [[-3.1, 1.16, 6.77], [-4.64, 5.27, 6.99], [-6.19, 6.24, 7.26], [-4.66, 7.88, 7.42], [-3.1, 2.79, 7.69], [-3.1, 9.12, 7.53], [-4.65, 0.95, 7.65], [-6.19, 4.9, 8.03], [-4.65, 2.67, 8.85], [-3.1, 6.64, 9.16], [-4.65, 7.76, 9.5], [-3.11, 9.22, 9.54], [-4.65, 4.55, 9.63], [-4.65, 1.39, 9.67], [-6.2, 2.48, 10.02], [-4.65, 6.49, 10.35], [-3.1, 4.19, 10.97], [-4.65, 8.2, 11.39], [-6.2, 0.07, 11.68], [-4.65, 1.5, 11.76], [-3.1, 6.14, 11.76], [-3.1, 2.93, 11.84], [-4.65, 4.08, 12.12], [-6.2, 8.09, 12.57], [-4.65, 5.74, 13.14], [-3.1, 0.48, 13.58], [-4.65, 1.62, 13.87], [-3.1, 3.06, 13.95], [-4.65, 7.69, 13.95], [-4.65, 4.49, 14.03], [-6.2, 5.63, 14.31], [-4.65, 0.37, 14.76], [-3.1, 7.3, 15.33], [-4.65, 2.03, 15.77], [-6.2, 3.18, 16.06], [-4.65, 4.61, 16.14], [-3.1, 9.25, 16.14], [-3.1, 6.04, 16.22], [-4.65, 7.19, 16.5], [-6.2, 1.92, 16.95], [-4.65, 8.85, 17.52], [-3.1, 3.59, 17.96], [-4.65, 4.73, 18.25], [-3.1, 6.17, 18.33], [-4.65, 1.53, 18.33], [-4.65, 7.6, 18.41], [-6.2, 8.74, 18.69], [-4.64, 3.48, 19.13], [-3.11, 1.16, 19.68], [-4.64, 5.2, 20.07], [-6.2, 6.28, 20.5], [-4.71, 7.75, 20.63], [-3.08, 3.07, 20.46], [-3.12, 9.18, 20.54], [-4.66, 1.01, 20.85], [-6.13, 4.98, 21.29], [-4.62, 2.63, 21.94], [-3.09, 6.71, 22.41], [-4.71, 7.83, 22.75], [-6.13, 9.22, 22.57], [-4.51, 4.4, 22.34], [-4.64, 1.35, 22.75], [-6.17, 2.36, 23.22], [-4.68, 5.24, 23.99], [-9.3, 1.16, 6.77], [-1.54, 5.27, 6.99], [-3.09, 6.24, 7.26], [-1.56, 7.88, 7.42], [-9.3, 2.79, 7.69], [-0.0, 9.12, 7.53], [-1.55, 0.95, 7.65], [-3.09, 4.9, 8.03], [-1.55, 2.67, 8.85], [-9.3, 6.64, 9.16], [-1.55, 7.76, 9.5], [-0.0, 9.22, 9.54], [-1.55, 4.55, 9.63], [-1.55, 1.39, 9.67], [-3.1, 2.48, 10.02], [-1.55, 6.49, 10.35], [-9.3, 4.19, 10.97], [-1.55, 8.2, 11.39], [-3.1, 0.07, 11.68], [-1.55, 1.5, 11.76], [-0.0, 6.14, 11.76], [-0.0, 2.93, 11.84], [-1.55, 4.08, 12.12], [-3.1, 8.09, 12.57], [-1.55, 5.74, 13.14], [-0.0, 0.48, 13.58], [-1.55, 1.62, 13.87], [-0.0, 3.06, 13.95], [-1.55, 7.69, 13.95], [-1.55, 4.49, 14.03], [-3.1, 5.63, 14.31], [-1.55, 0.37, 14.76], [-0.0, 7.3, 15.33], [-1.55, 2.03, 15.77], [-3.1, 3.18, 16.06], [-1.55, 4.61, 16.14], [-0.0, 9.25, 16.14], [-0.0, 6.04, 16.22], [-1.55, 7.19, 16.5], [-3.1, 1.92, 16.95], [-1.55, 8.85, 17.52], [-0.0, 3.59, 17.96], [-1.55, 4.73, 18.25], [-0.0, 6.17, 18.33], [-1.55, 1.53, 18.33], [-1.55, 7.6, 18.41], [-3.1, 8.74, 18.69], [-1.53, 3.5, 19.15], [-9.3, 1.16, 19.71], [-1.52, 5.23, 20.08], [-3.11, 6.32, 20.43], [-1.59, 7.77, 20.61], [-9.28, 3.07, 20.54], [-9.3, 9.15, 20.53], [-1.58, 1.05, 20.82], [-3.08, 5.04, 21.25], [-1.5, 2.71, 21.9], [-0.08, 6.75, 22.51], [-1.61, 7.87, 22.67], [-3.19, 9.1, 22.55], [-1.57, 4.54, 22.33], [-1.51, 1.42, 22.69], [-3.07, 2.2, 23.31], [-2.1, 5.32, 23.9], [-6.2, 1.16, 6.77], [-7.74, 5.27, 6.99], [-9.29, 6.24, 7.26], [-7.76, 7.88, 7.42], [-6.2, 2.79, 7.69], [-6.2, 9.12, 7.53], [-7.75, 0.95, 7.65], [-9.3, 4.9, 8.03], [-7.75, 2.67, 8.85], [-6.2, 6.64, 9.16], [-7.75, 7.76, 9.5], [-6.21, 9.22, 9.54], [-7.75, 4.55, 9.63], [-7.75, 1.39, 9.67], [-9.3, 2.48, 10.02], [-7.75, 6.49, 10.35], [-6.2, 4.19, 10.97], [-7.75, 8.2, 11.39], [-9.3, 0.07, 11.68], [-7.75, 1.5, 11.76], [-6.2, 6.14, 11.76], [-6.2, 2.93, 11.84], [-7.75, 4.08, 12.12], [-9.3, 8.09, 12.57], [-7.75, 5.74, 13.14], [-6.2, 0.48, 13.58], [-7.75, 1.62, 13.87], [-6.2, 3.06, 13.95], [-7.75, 7.69, 13.95], [-7.75, 4.49, 14.03], [-9.3, 5.63, 14.31], [-7.75, 0.37, 14.76], [-6.2, 7.3, 15.33], [-7.75, 2.03, 15.77], [-9.3, 3.18, 16.06], [-7.75, 4.61, 16.14], [-6.2, 9.25, 16.14], [-6.2, 6.04, 16.22], [-7.75, 7.19, 16.5], [-9.3, 1.92, 16.95], [-7.75, 8.85, 17.52], [-6.2, 3.59, 17.96], [-7.75, 4.73, 18.25], [-6.2, 6.17, 18.33], [-7.75, 1.53, 18.33], [-7.75, 7.6, 18.41], [-9.3, 8.74, 18.69], [-7.75, 3.49, 19.15], [-6.22, 1.13, 19.72], [-7.74, 5.19, 20.1], [-9.28, 6.35, 20.52], [-7.74, 7.75, 20.43], [-6.21, 3.07, 20.49], [-6.23, 9.13, 20.57], [-7.76, 1.02, 20.88], [-9.28, 5.09, 21.37], [-7.71, 2.77, 21.94], [-5.75, 6.3, 22.62], [-7.97, 8.22, 23.14], [-0.24, 9.22, 22.42], [-7.68, 4.59, 22.38], [-7.72, 1.46, 22.69], [-9.24, 2.32, 23.27], [-7.45, 5.81, 23.73], [-1.41, 4.93, 36.39], [-8.77, 6.84, 36.38], [-9.23, 3.1, 36.43], [-0.94, 8.68, 36.42], [-1.68, 1.61, 36.06], [-8.49, 0.89, 36.06], [-6.6, 8.54, 35.73], [-3.58, 3.24, 35.74], [-5.09, 1.25, 35.67], [-3.15, 8.92, 35.53], [-7.02, 2.85, 35.52], [-5.42, 4.64, 35.22], [-4.76, 7.13, 35.23], [-7.0, 6.34, 34.87], [-3.17, 5.44, 34.86], [-1.39, 6.95, 34.91], [-8.78, 4.82, 34.91], [-8.62, 8.25, 34.37], [-1.56, 3.53, 34.37], [-1.31, 0.22, 34.0], [-8.87, 2.28, 34.0], [-7.0, 0.84, 34.02], [-3.18, 1.67, 34.02], [-5.42, 2.55, 33.61], [-4.76, 9.22, 33.62], [-7.04, 4.38, 33.3], [-3.14, 7.4, 33.3], [-5.09, 5.89, 33.15], [-6.66, 7.83, 33.01], [-3.52, 3.94, 33.01], [-1.68, 5.55, 32.83], [-8.5, 6.23, 32.84], [-0.01, 3.96, 32.38], [-0.87, 7.82, 32.38], [-8.68, 0.44, 32.32], [-1.5, 2.06, 32.32], [-7.39, 2.42, 31.95], [-2.79, 0.08, 31.95], [-6.1, 0.43, 31.58], [-4.08, 2.07, 31.58], [-4.66, 7.81, 31.5], [-5.51, 3.96, 31.5], [-6.35, 6.24, 31.11], [-3.83, 5.54, 31.11], [-1.97, 3.94, 30.87], [-8.21, 7.84, 30.87], [-0.44, 5.89, 30.72], [-7.79, 4.37, 30.58], [-2.39, 7.41, 30.58], [-0.79, 9.26, 30.34], [-0.09, 2.51, 30.34], [-2.39, 1.69, 29.95], [-7.79, 0.84, 30.02], [-5.93, 2.35, 29.86], [-4.33, 0.24, 29.87], [-3.87, 3.53, 29.44], [-6.24, 8.12, 29.43], [-5.8, 4.92, 29.13], [-4.18, 6.92, 29.0], [-2.37, 5.45, 29.09], [-7.77, 6.32, 29.01], [-0.79, 7.1, 28.61], [-0.12, 4.57, 28.72], [-2.51, 8.79, 28.44], [-7.9, 2.67, 28.42], [-0.8, 1.25, 28.24], [-2.02, 3.33, 27.87], [-8.33, 8.63, 28.32], [-6.37, 0.9, 27.98], [-3.78, 1.56, 27.89], [-4.75, 8.64, 27.42], [-5.51, 3.15, 27.49], [-3.87, 4.93, 27.28], [-5.83, 6.56, 27.14], [-3.17, 7.12, 26.55], [-7.39, 4.75, 27.26], [-1.28, 5.54, 26.77], [-8.48, 6.9, 26.55], [-9.29, 3.32, 26.6], [-1.02, 8.5, 26.63], [-1.34, 1.6, 25.75], [-8.46, 0.98, 26.55], [-3.49, 2.9, 25.87], [-6.75, 8.6, 26.11], [-5.29, 1.27, 25.77], [-3.18, 0.18, 25.85], [-7.17, 2.7, 25.79], [-5.59, 4.39, 25.51], [-4.87, 7.9, 24.68], [-7.3, 7.31, 24.33], [-3.37, 5.45, 24.93], [-1.94, 7.8, 24.53], [-8.39, 4.77, 25.07], [-9.02, 8.8, 24.82], [-1.44, 3.87, 24.98]], "relaxed_positions_A": [[-3.1, 1.16, 6.77], [-4.64, 5.27, 6.99], [-6.19, 6.24, 7.26], [-4.66, 7.88, 7.42], [-3.1, 2.79, 7.69], [-3.1, 9.12, 7.53], [-4.65, 0.95, 7.65], [-6.19, 4.9, 8.03], [-4.65, 2.67, 8.85], [-3.1, 6.64, 9.16], [-4.65, 7.76, 9.5], [-3.11, 9.22, 9.54], [-4.65, 4.55, 9.63], [-4.65, 1.39, 9.67], [-6.2, 2.48, 10.02], [-4.65, 6.49, 10.35], [-3.1, 4.19, 10.97], [-4.65, 8.2, 11.39], [-6.2, 0.07, 11.68], [-4.65, 1.5, 11.76], [-3.1, 6.14, 11.76], [-3.1, 2.93, 11.84], [-4.65, 4.08, 12.12], [-6.2, 8.09, 12.57], [-4.65, 5.74, 13.14], [-3.1, 0.48, 13.58], [-4.65, 1.62, 13.87], [-3.1, 3.06, 13.95], [-4.65, 7.69, 13.95], [-4.65, 4.49, 14.03], [-6.2, 5.63, 14.31], [-4.65, 0.37, 14.76], [-3.1, 7.3, 15.33], [-4.65, 2.03, 15.77], [-6.2, 3.18, 16.06], [-4.65, 4.61, 16.14], [-3.1, 9.25, 16.14], [-3.1, 6.04, 16.22], [-4.65, 7.19, 16.5], [-6.2, 1.92, 16.95], [-4.65, 8.85, 17.52], [-3.1, 3.59, 17.96], [-4.65, 4.73, 18.25], [-3.1, 6.17, 18.33], [-4.65, 1.53, 18.33], [-4.65, 7.6, 18.41], [-6.2, 8.74, 18.69], [-4.65, 3.48, 19.12], [-3.11, 1.15, 19.69], [-4.65, 5.18, 20.1], [-6.21, 6.28, 20.52], [-4.69, 7.74, 20.7], [-3.09, 3.05, 20.52], [-3.11, 9.16, 20.54], [-4.66, 0.99, 20.87], [-6.14, 4.98, 21.31], [-4.62, 2.64, 21.96], [-3.09, 6.68, 22.48], [-4.7, 7.83, 22.76], [-6.16, 9.17, 22.62], [-4.51, 4.41, 22.45], [-4.64, 1.34, 22.74], [-6.16, 2.32, 23.27], [-4.79, 5.3, 24.08], [-9.3, 1.16, 6.77], [-1.54, 5.27, 6.99], [-3.09, 6.24, 7.26], [-1.56, 7.88, 7.42], [-9.3, 2.79, 7.69], [-0.0, 9.12, 7.53], [-1.55, 0.95, 7.65], [-3.09, 4.9, 8.03], [-1.55, 2.67, 8.85], [-9.3, 6.64, 9.16], [-1.55, 7.76, 9.5], [-0.0, 9.22, 9.54], [-1.55, 4.55, 9.63], [-1.55, 1.39, 9.67], [-3.1, 2.48, 10.02], [-1.55, 6.49, 10.35], [-9.3, 4.19, 10.97], [-1.55, 8.2, 11.39], [-3.1, 0.07, 11.68], [-1.55, 1.5, 11.76], [0.0, 6.14, 11.76], [0.0, 2.93, 11.84], [-1.55, 4.08, 12.12], [-3.1, 8.09, 12.57], [-1.55, 5.74, 13.14], [0.0, 0.48, 13.58], [-1.55, 1.62, 13.87], [0.0, 3.06, 13.95], [-1.55, 7.69, 13.95], [-1.55, 4.49, 14.03], [-3.1, 5.63, 14.31], [-1.55, 0.37, 14.76], [0.0, 7.3, 15.33], [-1.55, 2.03, 15.77], [-3.1, 3.18, 16.06], [-1.55, 4.61, 16.14], [0.0, 9.25, 16.14], [0.0, 6.04, 16.22], [-1.55, 7.19, 16.5], [-3.1, 1.92, 16.95], [-1.55, 8.85, 17.52], [0.0, 3.59, 17.96], [-1.55, 4.73, 18.25], [0.0, 6.17, 18.33], [-1.55, 1.53, 18.33], [-1.55, 7.6, 18.41], [-3.1, 8.74, 18.69], [-1.54, 3.5, 19.14], [-9.3, 1.14, 19.71], [-1.53, 5.21, 20.1], [-3.11, 6.32, 20.44], [-1.58, 7.74, 20.68], [-9.28, 3.06, 20.56], [-9.3, 9.14, 20.55], [-1.58, 1.03, 20.84], [-3.1, 5.04, 21.27], [-1.5, 2.69, 21.9], [-0.03, 6.72, 22.59], [-1.6, 7.81, 22.71], [-3.18, 9.08, 22.56], [-1.59, 4.51, 22.37], [-1.53, 1.41, 22.71], [-3.09, 2.16, 23.4], [-2.24, 5.12, 23.94], [-6.2, 1.16, 6.77], [-7.74, 5.27, 6.99], [-9.29, 6.24, 7.26], [-7.76, 7.88, 7.42], [-6.2, 2.79, 7.69], [-6.2, 9.12, 7.53], [-7.75, 0.95, 7.65], [-9.3, 4.9, 8.03], [-7.75, 2.67, 8.85], [-6.2, 6.64, 9.16], [-7.75, 7.76, 9.5], [-6.21, 9.22, 9.54], [-7.75, 4.55, 9.63], [-7.75, 1.39, 9.67], [-9.3, 2.48, 10.02], [-7.75, 6.49, 10.35], [-6.2, 4.19, 10.97], [-7.75, 8.2, 11.39], [-9.3, 0.07, 11.68], [-7.75, 1.5, 11.76], [-6.2, 6.14, 11.76], [-6.2, 2.93, 11.84], [-7.75, 4.08, 12.12], [-9.3, 8.09, 12.57], [-7.75, 5.74, 13.14], [-6.2, 0.48, 13.58], [-7.75, 1.62, 13.87], [-6.2, 3.06, 13.95], [-7.75, 7.69, 13.95], [-7.75, 4.49, 14.03], [-9.3, 5.63, 14.31], [-7.75, 0.37, 14.76], [-6.2, 7.3, 15.33], [-7.75, 2.03, 15.77], [-9.3, 3.18, 16.06], [-7.75, 4.61, 16.14], [-6.2, 9.25, 16.14], [-6.2, 6.04, 16.22], [-7.75, 7.19, 16.5], [-9.3, 1.92, 16.95], [-7.75, 8.85, 17.52], [-6.2, 3.59, 17.96], [-7.75, 4.73, 18.25], [-6.2, 6.17, 18.33], [-7.75, 1.53, 18.33], [-7.75, 7.6, 18.41], [-9.3, 8.74, 18.69], [-7.75, 3.49, 19.14], [-6.22, 1.12, 19.72], [-7.74, 5.17, 20.13], [-9.27, 6.34, 20.54], [-7.73, 7.73, 20.46], [-6.19, 3.05, 20.55], [-6.23, 9.12, 20.57], [-7.76, 1.01, 20.9], [-9.3, 5.07, 21.38], [-7.71, 2.75, 21.94], [-5.81, 6.32, 22.67], [-7.99, 8.25, 23.25], [-0.24, 9.19, 22.48], [-7.69, 4.56, 22.42], [-7.73, 1.45, 22.71], [-9.26, 2.32, 23.27], [-7.55, 5.83, 23.71], [-1.4, 4.93, 36.52], [-8.77, 6.85, 36.52], [-9.22, 3.1, 36.56], [-0.94, 8.68, 36.55], [-1.68, 1.62, 36.2], [-8.48, 0.89, 36.2], [-6.59, 8.54, 35.86], [-3.57, 3.24, 35.87], [-5.08, 1.25, 35.81], [-3.15, 8.93, 35.66], [-7.02, 2.85, 35.66], [-5.41, 4.64, 35.36], [-4.75, 7.13, 35.36], [-7.0, 6.34, 35.0], [-3.17, 5.44, 35.0], [-1.39, 6.95, 35.04], [-8.78, 4.82, 35.04], [-8.61, 8.25, 34.51], [-1.55, 3.53, 34.51], [-1.3, 0.23, 34.13], [-8.87, 2.28, 34.13], [-6.99, 0.84, 34.15], [-3.18, 1.67, 34.15], [-5.41, 2.56, 33.75], [-4.75, 9.22, 33.75], [-7.03, 4.39, 33.44], [-3.13, 7.4, 33.44], [-5.08, 5.89, 33.29], [-6.65, 7.84, 33.14], [-3.52, 3.95, 33.14], [-1.68, 5.55, 32.97], [-8.49, 6.23, 32.97], [-0.01, 3.96, 32.52], [-0.86, 7.82, 32.51], [-8.68, 0.45, 32.46], [-1.49, 2.06, 32.46], [-7.38, 2.42, 32.08], [-2.79, 0.08, 32.08], [-6.1, 0.44, 31.72], [-4.07, 2.07, 31.71], [-4.66, 7.82, 31.64], [-5.51, 3.97, 31.63], [-6.35, 6.24, 31.25], [-3.82, 5.54, 31.25], [-1.96, 3.95, 31.0], [-8.21, 7.84, 31.0], [-0.43, 5.89, 30.86], [-7.78, 4.37, 30.71], [-2.38, 7.41, 30.71], [-0.78, 9.27, 30.47], [-0.08, 2.52, 30.47], [-2.37, 1.69, 30.04], [-7.81, 0.84, 30.11], [-5.92, 2.32, 30.01], [-4.27, 0.22, 30.02], [-3.88, 3.55, 29.58], [-6.2, 8.13, 29.58], [-5.82, 4.9, 29.24], [-4.16, 6.91, 29.09], [-2.37, 5.45, 29.19], [-7.76, 6.31, 29.12], [-0.76, 7.1, 28.73], [-0.13, 4.56, 28.86], [-2.47, 8.83, 28.53], [-7.84, 2.71, 28.55], [-0.69, 1.27, 28.39], [-2.03, 3.29, 27.98], [-8.27, 8.58, 28.41], [-6.34, 0.89, 28.11], [-3.84, 1.57, 28.06], [-4.71, 8.66, 27.51], [-5.55, 3.14, 27.61], [-3.88, 4.92, 27.36], [-5.87, 6.61, 27.31], [-3.17, 7.14, 26.6], [-7.38, 4.77, 27.33], [-1.28, 5.52, 26.88], [-8.49, 6.9, 26.62], [-9.27, 3.31, 26.75], [-0.99, 8.5, 26.73], [-1.28, 1.56, 25.88], [-8.38, 0.99, 26.69], [-3.47, 2.83, 26.0], [-6.72, 8.61, 26.17], [-5.34, 1.31, 25.86], [-3.18, 0.24, 25.94], [-7.23, 2.72, 25.77], [-5.51, 4.25, 25.59], [-4.83, 7.92, 24.7], [-7.37, 7.27, 24.44], [-3.44, 5.48, 25.01], [-1.92, 7.88, 24.59], [-8.43, 4.82, 25.17], [-9.01, 8.89, 24.92], [-1.42, 3.84, 25.11]], "largest_force_eV_per_A": 0.066}, "notes_on_the_results": {"warnings": ["The joined cell has rearranged, moving an atom of O in LiO by 1.7 Å and an atom of Cu in Cu₁₅Si₄ by 1.2 Å, and another search could end elsewhere.", "The crystals have begun to react or mix, and the values include that. These atoms have lost at least half of their shortest bonds to their own crystal, and are bonded to the other: 2 O of LiO (from O to Cu) and 4 O of LiO (from O to Si)."]}, "run_times": ["structure search with the learned potential PET-MAD and D3 (287 atoms): 1,386 s on 16 vCPUs (AMD EPYC).", "r²SCAN+rVV10 potentials and edges of a bulk crystal in our DFT code (8 atoms): 4 s on 16 vCPUs (AMD EPYC).", "HSE06 band edges of a bulk crystal in our DFT code (8 atoms): 3 s on 16 vCPUs (AMD EPYC).", "r²SCAN+rVV10 relaxation of a slab in our DFT code, 7 runs (95 to 287 atoms): 77 to 1,432 s each on 16 vCPUs (AMD EPYC).", "r²SCAN+rVV10 single point of a slab in our DFT code, 3 runs (287 atoms): 395 to 441 s each on 60 vCPUs (AMD EPYC, Intel Xeon).", "r²SCAN+rVV10 single point of a slab in our DFT code, 4 runs (95 to 192 atoms): 151 to 209 s each on 16 vCPUs (AMD EPYC, Intel Xeon)."]}